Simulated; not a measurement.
{"title": "Al (adatom) + Ga (top layer) → Al (top layer) + Ga (adatom), on GaAs(110)", "sort": "incorporation of an adatom", "process": "epitaxy on GaAs from the vapour, or its doping, pretreatment or contamination", "equation": "Al (adatom) + Ga (top layer) → Al (top layer) + Ga (adatom)", "surface": "GaAs(110): unreconstructed, and the face of cleavage rather than the usual one of growth. It is clean.", "series": [{"series": "incorporation of an adatom, as the dopant changes (its sublattice: cation sites; crystal: GaAs; face: (110); cover: none)", "what_changes": "the dopant", "here": "Al"}, {"series": "incorporation of an adatom, as the crystal changes (dopant: Al; its sublattice: cation sites; face: (110); cover: none)", "what_changes": "the crystal", "here": "GaAs"}], "method": {"slab": "The slab has 5 atomic layers, and was built at the bulk's r²SCAN+rVV10 lattice constants. Its lowest layer is held, as is the underside's ending of H. The top's reconstruction and cover were chosen, and weren't tested against others. For this record DFT relaxed all but the 24 held atoms of the slab's 73 (AlGa₃₀As₃₀H₁₂), in a periodic cell of 11.98 by 11.30 Å at 90° (1.35 nm²) that is 25 Å high.", "dft": "Plane-wave PAW DFT in our DFT code, with a cutoff of 510 eV (around which the plane waves fade out), a 2×2 mesh of k-points shifted from Γ by 0.5 and 0.5 of a step, Gaussian smearing of 0.02 eV and a dipole correction. Structures were converged on r²SCAN+rVV10's own forces, to 0.03 eV/Å unless a doubt says otherwise, by our optimiser, in which a learned potential only chooses the next point. Each energy is then a single point with a search for lower electronic states, magnetic ones included. The values in HSE06-D3(BJ), rev-vdW-DF2 and RPBE are such single points on r²SCAN+rVV10's structures, and not those methods' own minima or saddles. RPBE has no dispersion term, so can put a state that dispersion binds, as it does a large adsorbed molecule, far too high. The values on a finer k-mesh are single points on the same structures.", "search": "Where a state's sites or forms were searched, that was done with the potential PET-MAD (PET-MAD-S 1.6, learned from r²SCAN without spin), with D3(BJ) added. DFT relaxed the lowest few, and its lowest is given, passing over any that were seen to have split or swapped atoms. A lower form may exist."}, "known_errors": ["This sort of energy hasn't been checked against measurements.", "On our structures, mostly of non-metals, VASP's single points repeated 133 of r²SCAN+rVV10's barriers to 0.008 eV on average (1% of their mean size), and 159 reaction energies to 0.012 eV (1%). A finer k-mesh moved such values by under 0.01 eV on average (under 1%), and by 0.17 eV at most.", "Energies are electronic ones, extrapolated to no smearing, with no zero-point, thermal or entropy terms and no spin–orbit coupling. They hold for this slab and coverage, and the slab's size wasn't varied for this case."], "doubts": ["Some of these results are doubtful; see the notes after them."], "values": [{"quantity": "incorporation energy", "definition": "The change in energy as an adatom of Al and one Ga atom of the top layer swap roles, which is negative where that is favoured. Each adatom is in the lowest place that was found near the site, other than those in which it enters the lattice, which can be lower. No path between the two was calculated.", "eV": {"r²SCAN+rVV10": -0.57, "HSE06-D3(BJ)": -0.67, "rev-vdW-DF2": -0.59, "RPBE": -0.64, "r²SCAN+rVV10 on a finer k-mesh": -0.58}, "agreement": "The slab's 3 methods with dispersion agree on the sign, and span 0.10 eV, or 18% of r²SCAN+rVV10's value. RPBE, without dispersion, has the same sign as r²SCAN+rVV10."}], "notes": ["HSE06-D3(BJ)'s values are less sure, since the program warned of the state “Al in the top layer, and the Ga atom that it displaced as an adatom nearby” (dispersion reference change)."], "states": {"about": "All of these are r²SCAN+rVV10's, unless a key names another method. An atom's number is its place in the cell, and a bonded neighbour is any atom within about 1.3 times the sum of the covalent radii, which at a saddle can be a mere contact. Atoms' moments are Hirshfeld's. A slab's gap and edges are those of the whole thin slab at its k-points, surface states and underside included, so they aren't the material's own. Those points omit Γ, so they can overstate even the slab's gap, and serve only to compare states. The dipole is the whole cell's, and is positive where its positive end is on top.", "each": [{"state": "Al as an adatom", "formula": "AlGa₃₀As₃₀H₁₂", "forms_relaxed_by_dft": 4, "bonded_neighbours_Å": {"Al73": "Ga4 2.62, As8 2.80, As7 2.80", "Ga5": "As2 2.40, As3 2.42, As17 2.43"}, "bader_charges_e": {"Al73": 0.8, "Ga5": 0.67}, "moments_muB": {"cell": 1.0, "Al73": 0.45, "Ga4": 0.14}, "gap_eV": {"r²SCAN+rVV10": 0.74, "HSE06-D3(BJ)": 0.94}, "band_edges_from_the_vacuum_eV": {"r²SCAN+rVV10": {"highest_filled": -4.47, "lowest_empty": -3.74}, "HSE06-D3(BJ)": {"highest_filled": -4.53, "lowest_empty": -3.59}}, "dipole_e_Å": -0.01, "positions_Å": "As2 3.94 1.24 15.54; As3 7.99 1.15 15.50; Ga4 2.00 2.78 15.29; Ga5 5.97 2.33 14.87; As7 0.08 6.78 15.40; As8 3.91 6.78 15.41; As17 5.98 4.16 13.27; Al73 2.00 5.08 16.56"}, {"state": "Al in the top layer, and the Ga atom that it displaced as an adatom nearby", "formula": "AlGa₃₀As₃₀H₁₂", "forms_relaxed_by_dft": 8, "bonded_neighbours_Å": {"Ga73": "Al5 2.76, As9 2.92, As8 2.93", "Al5": "As17 2.45, As2 2.48, As3 2.48, Ga73 2.76"}, "bader_charges_e": {"Ga73": 0.15, "Al5": 1.75}, "moments_muB": {"cell": 1.0, "Ga73": 0.42, "Al5": 0.22}, "gap_eV": {"r²SCAN+rVV10": 0.88, "HSE06-D3(BJ)": 1.11}, "band_edges_from_the_vacuum_eV": {"r²SCAN+rVV10": {"highest_filled": -4.52, "lowest_empty": -3.64}, "HSE06-D3(BJ)": {"highest_filled": -4.58, "lowest_empty": -3.47}}, "dipole_e_Å": 0.01, "positions_Å": "As2 4.02 1.21 15.53; As3 7.96 1.21 15.53; Al5 5.99 2.68 15.19; As8 4.05 6.78 15.42; As9 7.93 6.79 15.42; As17 5.99 4.12 13.21; Ga73 6.00 5.00 16.69"}]}, "notes_on_the_results": {"doubts": ["As DFT relaxed the state “Al as an adatom”, As16–Al73 parted.", "As DFT relaxed the state “Al in the top layer, and the Ga atom that it displaced as an adatom nearby”, As17–Ga73 parted."]}, "run_times": ["relaxations with the learned potential PET-MAD and D3(BJ), 2 runs (73 atoms): 50 to 125 s each on 8 vCPUs (AMD EPYC, Intel Xeon).", "r²SCAN+rVV10 relaxation in our DFT code, with the learned potential PET-MAD choosing the steps, 12 runs (73 atoms): 306 to 1,080 s each on 16 vCPUs (AMD EPYC, Intel Xeon).", "r²SCAN+rVV10 single point in our DFT code, with a search for lower electronic states, 12 runs (73 atoms): 133 to 632 s each on 16 vCPUs (AMD EPYC, Intel Xeon).", "rev-vdW-DF2 single point in our DFT code, with a search for lower electronic states, 2 runs (73 atoms): 246 to 312 s each on 16 vCPUs (AMD EPYC, Intel Xeon).", "RPBE single point in our DFT code, with a search for lower electronic states, 2 runs (73 atoms): 113 to 162 s each on 16 vCPUs (AMD EPYC).", "HSE06-D3(BJ) single point in our DFT code, with a search for lower electronic states, 2 runs (73 atoms): 26 to 34 s each on one H100.", "r²SCAN+rVV10 single point in our DFT code, with a search for lower electronic states, 2 runs (73 atoms): 459 to 461 s each on 32 vCPUs (Intel Xeon)."]}